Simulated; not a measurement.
{"film": "amorphous In–Ga oxide (In:Ga = 2:1)", "defect": "one H in an oxygen vacancy", "series": "Single H atoms in oxygen vacancies in amorphous In–Ga oxide (In:Ga = 2:1), from site to site", "method": "Plane-wave PAW DFT in our DFT code, at the one k-point (¼, ¼, ¼) and at the film's own fixed lattice. r²SCAN found the structures, with the middle of a smooth cutoff at 330 eV in the searches and then at 540 eV. HSE06, DD-PBE0 and HISS are single points at those structures, at 510 eV. DD-PBE0 has 1/ε∞ = 0.259 of exact exchange, by the film's calculated ε∞, and HISS is a double range-separated hybrid. An even number of electrons was relaxed without spin, and then tested for a lower magnetic state in r²SCAN, but in the hybrids only at saddles with a narrow gap. \"HSE06, relaxed\" is no single point, but has each structure converged again in HSE06. At each charge DFT relaxed starting structures about the site, and for a full shell that stayed there a learned potential proposed more. The lowest form at the site was taken, which needn't be the lowest in the cell. Where hops were searched, it then settled, step by step, into any lower minimum that it reaches with its electrons kept, either over less than 0.2 eV or, if that minimum is no hop away, by a way no higher than its lowest hop. Values are for the settled form unless they say otherwise. Only forms with the H on metal were searched, and a hydroxyl beside trapped electrons may lie lower. Further electrons count as the defect's if a metal within 4.2 Å of the H has a good share of them, so their trap may be a new bond beside it. Some starts at −1 moved metals or an O by 1 to 3 Å to make room for one, and how fast such a form arises is unknown. The learned potential followed up only the first round of those starts, and only where that gave a new or lower form. A hop moves an O or H by over 1.5 Å to another site, or changes what an H is bonded to. It keeps any trapped electrons at every minimum and saddle on its way, and in r²SCAN has a barrier back of at least 0.15 eV. Its barrier is r²SCAN's highest saddle over the start, with no zero-point energy or correction for images. Where it has several, those within 0.1 eV of that one were tested too, and some lower ones, as where its prefactor is large. Its rate adds the waiting time over any of them that lengthens the wait by a quarter or more in some method. An untested one may still be the slowest. A rate is along that one way, and counts no time in any minimum but the start. A hop's end may fall further. A single hop may be undone, so these aren't the activation energies of diffusion. Climbing-image nudged elastic bands (NEBs) ran towards the likeliest neighbouring minima. A saddle was sought at each hump, and any that converged was relaxed down both sides, until saddles, or NEBs with no hump, joined the two ends, or a few rounds had run. The lowest hops found are given, with each sort of end in turn. Rates are from harmonic transition-state theory with quantum modes and no thermal expansion, times Skodje and Truhlar's tunnelling factor for a parabolic barrier. A prefactor is one saddle's rate divided by exp(−barrier/kT), so it includes the zero-point energy, which the barrier leaves out. Every method's rate has r²SCAN's prefactor, in which any other mode within 15 cm⁻¹ of zero counts as 15. The modes are the whole cell's, at the lower cutoff. Structures and charges are r²SCAN's. In, Ga and Zn count as bonded to O within 2.65, 2.35 and 2.5 Å, and to H within 2.45, 2.2 and 2.25. A bond to O is broken or made if it passes that by 0.15 Å on both sides. Coordinates are in Å from the O, the vacant site, the H or the middle of two H.", "film's_making": "The film is modelled by 8 cubic, periodic and stoichiometric cells of 180 atoms, with no surface and no hydrogen of their own. A learned potential cooled each from a melt, at 10 K/ps from 1,900 to 700 K, at no pressure. r²SCAN relaxed the cells to zero pressure, though a cube keeps a shear stress of about 1 GPa, and aged them: it put a vacancy (neutral, and +2) or a proton at each O, or a hydride beside each metal atom, relaxed, undid that and relaxed again, and kept any form that was over 0.04 eV lower with no O–O or metal–metal bond. A wider search can still find lower ones. A sputtered or ALD film isn't made so, and its structure may differ.", "known_errors": "At 34 sites r²SCAN's search was repeated with twice the effort and another seed. Of their 50 lowest barriers, 37 stayed within 0.05 eV. The rest moved by a median of 24%, and three several-fold, mostly as the defect began in another form. At the full cutoff and with opposite finite differences, 12 hops' r²SCAN prefactors moved by 0.08 of a decade (root mean square; 20%), but the harmonic approximation itself wasn't tested. Converged again in cells eight times as large, in r²SCAN at the lower cutoff, 61 barriers moved by 0.10 eV (root mean square; 12% of their mean), and most where the defect rearranges the film widely. Nine more had saddles whose filled level lay over r²SCAN's conduction edge or within 0.3 eV of it, and at least four of those ionised. Even with their electrons kept at the defect, the nine fell by 25% on average (17% in HSE06 at those structures), and two by over 75%. At the same structures, 31 r²SCAN barriers differed in VASP by 0.05 eV (root mean square; 6%). Against the RPA at the same structures, 36 barriers of defects with H were on average 12% lower in r²SCAN, and 7 to 8% in HSE06 and DD-PBE0, while HISS's scattered by 12%. For 24 of bare vacancies, the root mean square difference was 5% in HSE06 and DD-PBE0, 10% in r²SCAN and 14% in HISS.", "lab_check": "We found no measured barrier or rate that is known to be this defect's, so these values are unchecked. Models of films' anneals and transistors' drift that were built on like calculations have missed their tests against measurements.", "cell": {"atoms": "In48 Ga24 O108", "side_Å": 13.11, "film's_density_g/cm³": 6.44}, "site": "cell 8, site 146 (In4), an O that was chosen at random, apart from its cell's others", "charges": [{"charge": "+1", "start": {"vacant_O_site_in_the_perfect_film": {"its_metals_(and_how_many_O_each_has)": "In at 2.07 Å (7 O), In at 2.20 Å (6 O), In at 2.22 Å (6 O), In at 2.44 Å (6 O)", "Bader_charge_e": -1.28, "electron's_potential_energy_over_the_mean_at_O_eV": 0.4}, "hydrogen_is": "H on metal", "hydrogen": [{"nearest_O_Å": 2.411, "its_metals": "In at 1.91 Å (6 O), In at 2.14 Å (5 O), In at 2.40 Å (5 O)", "Bader_charge_e": -0.47}]}, "search": "49 relaxations at neighbouring places, 13 NEBs and 16 saddles", "ionising": "It can give electrons to the conduction band, as it becomes a hydroxyl. In r²SCAN the lowest such way found has its top 0.98 eV over the start. That is only an upper bound, and has no rate, since the band lies well over its true edge at this k-point. That way is lower than any hop that was found at this charge, so in r²SCAN it would probably ionise first.", "hops": [{"hop": "H moves among the metals", "saddles_on_the_way": 1, "H_moves_Å": [3.72], "film's_change": {"furthest_move": "O by 0.82 Å", "move_over_0.5_Å": "2 O and 1 In", "bonds_broken": "1 In–O", "bonds_made": "3 In–O and 1 Ga–O"}, "saddle": {"its_unstable_mode_moves_most": "H", "hydrogen": [{"nearest_O_Å": 2.445, "its_metals": "In at 1.78 Å (4 O), In at 2.08 Å (5 O)", "Bader_charge_e": -0.39}], "atoms_within_3.5_Å_of_the_moving_H_xyz": "H 0.00 0.00 0.00; In 1.65 -0.42 -0.53; In -1.10 1.23 1.27; O 0.63 2.27 0.64; O 0.24 0.07 2.55; O 0.66 -0.37 -2.48; O 1.10 -2.46 -0.48; O -2.43 -0.37 1.25; O -1.95 -1.53 -1.39; O -1.91 1.52 -1.48; In -2.03 -2.29 0.56; O 3.07 0.22 0.92; In 1.85 1.42 2.26; In -0.23 1.52 -2.94; In -0.25 -2.43 -2.34; Ga -3.00 -0.02 -1.69", "imaginary_wavenumber_cm⁻¹": 123}, "end": {"hydrogen_is": "H on metal", "hydrogen": [{"nearest_O_Å": 2.444, "its_metals": "In at 1.93 Å (5 O), In at 1.99 Å (5 O)", "Bader_charge_e": -0.48}]}, "end_over_the_start_eV": {"r²SCAN": 0.79, "HSE06": 0.86, "DD-PBE0": 0.87, "HISS": 0.97}, "barrier_eV": {"r²SCAN": 1.23, "HSE06": 1.23, "DD-PBE0": 1.24, "HISS": 1.27, "HSE06, relaxed": 1.25}, "barrier's_range_across_methods": {"eV": 0.04, "percent_of_their_mean": 4}, "repeats": [{"method": "Exact exchange with RPA correlation in our DFT code, on r²SCAN's orbitals, with a screening cutoff of 200 eV and at the same k-point and structures. The program warns of so coarse a mesh, but in one InGaZnO₄ cell a 2×2×2 one moved a level and two barriers by under 0.01 eV (about 1% of a barrier).", "barrier_eV": 1.24}], "zero-point_change_eV": 0.0, "rates": {"100 °C": {"prefactor_THz": 1.9, "log10_of_the_rate_per_second": {"r²SCAN": -4.3, "HSE06": -4.4, "DD-PBE0": -4.4, "HISS": -4.9, "HSE06, relaxed": -4.6}, "range_in_decades": 0.6, "H's_rate_over_D's": 0.9}, "250 °C": {"prefactor_THz": 2.1, "log10_of_the_rate_per_second": {"r²SCAN": 0.5, "HSE06": 0.4, "DD-PBE0": 0.4, "HISS": 0.1, "HSE06, relaxed": 0.3}, "range_in_decades": 0.4, "H's_rate_over_D's": 1.0}, "400 °C": {"prefactor_THz": 2.2, "log10_of_the_rate_per_second": {"r²SCAN": 3.2, "HSE06": 3.1, "DD-PBE0": 3.1, "HISS": 2.8, "HSE06, relaxed": 3.0}, "range_in_decades": 0.3, "H's_rate_over_D's": 1.0}}, "notes": ["At the end, relaxing in HSE06 led to another structure, with a move of 0.9 Å, so that has no value."]}]}], "note_on_the_runs": "A run of rough relaxations has up to four, with the time of all and the steps of the longest.", "run_times": ["rough r²SCAN relaxations of a search, in our DFT code, 17 runs (180 atoms): 328 to 877 s each on 8 vCPUs (AMD EPYC).", "rough r²SCAN bands, with their saddles and descents, in our DFT code, 13 runs (180 atoms): 107 to 3,561 s each on 8 vCPUs (AMD EPYC, Intel Xeon).", "r²SCAN saddle search and single point, in our DFT code, 2 runs (180 atoms): 258 to 434 s each on 8 vCPUs (AMD EPYC).", "single points in HSE06, DD-PBE0, HISS, with the search for lower states, in our DFT code, 2 runs (180 atoms): 37 to 38 s each on one H200.", "HSE06 saddle search and single point, in our DFT code (180 atoms): 32 s on one H200.", "r²SCAN relaxation and single point, in our DFT code (180 atoms): 149 s on 8 vCPUs (AMD EPYC).", "HSE06 relaxation and single point, in our DFT code (180 atoms): 24 s on one H200.", "the whole cell's rough r²SCAN force constants, by finite differences, in our DFT code, 2 runs (180 atoms): 172 to 186 s each on one H200.", "single point with r²SCAN, then the RPA, in our DFT code, 2 runs (180 atoms): 95 to 96 s each on one H200."]}